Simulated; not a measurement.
{"material": "R3m MoS₂(0001) on P6₃/mmc InSe(0001)", "family": "junctions of semiconductors and insulators", "design": {"substrate": "InSe", "film": "MoS2 R3m", "fit": 1}, "method": "One abrupt interface between two stoichiometric slabs in vacuum, at 0 K, with the film strained to the substrate. Indices are on the axes of each space group's standard setting. Each crystal was relaxed beforehand in r²SCAN+rVV10 in VASP. The learned potential PET-MAD ranked its faces and endings, and with D3 chose the arrangement, and but for magnetic metals and some other magnets set the film's thinning and inner displacements and each slab's far face, which DFT holds as they are. r²SCAN+rVV10 in our DFT code (PAW, 480 eV, dipole correction) relaxed up to 6 Å on each side of the interface, and the same atoms of each slab alone, for up to three pairs of endings. The values are those of the pair with the highest work of separation less the cost of its two cuts, which is the potential's less what the bare slabs gain in DFT. Band edges are those of the unstrained bulk crystals in HSE06, plus any spin–orbit shift from r²SCAN in VASP, lined up by the atoms' potentials in each slab's middle, and followed to the interface along any field there.", "check_against_measurements": {"summary": "The valence offsets were compared with published measurements on 103 pairs, whatever face was measured, and the conduction offsets on 40, many of them derived from measured gaps. They were 0.91 and 0.93 eV off (root mean square). Half of the valence offsets were within 0.38 eV, but 19 missed by over 1 eV, and the worst by 3.9 eV. Sorted afterwards, those with a face that is said to be made neutral by a partly filled plane, or with a warning of a field, did no better than predicting no change, and those with a gap of over 6 eV were about 1.2 eV off. The work and the dipole are unchecked. About a fifth of the library was added after this comparison: most of its magnets, ordered alloys and semimetals, every crystal of over 24 atoms, and those with Pr, Nd or a noble gas.", "properties": {"valence offset": {"bar": "missed, with a mean error in a change of 0.92 eV, against a bar of 0.35 and 1.76 for predicting no change", "least_change_taken_as_resolved": "0.95 eV"}, "conduction offset": {"bar": "missed, with a mean error in a change of 0.70 eV, against a bar of 0.35 and 1.42 for predicting no change", "least_change_taken_as_resolved": "0.95 eV"}}}, "known_limit": "Our DFT code often warns that a k-mesh, which is shifted off Γ, lacks the crystal's symmetry. For 107 bulk crystals with that warning, the HSE06 gaps were within 0.1 eV of VASP's. Its effect on the slabs is untested.", "warnings": ["Nothing tests how far the two crystals would react in time, or whether this interface could be grown. Other faces, endings or oxygen contents can give very different values."], "substrate": {"formula": "InSe", "space_group": "P6_3/mmc", "lattice_lengths_A": [4.026, 4.026, 16.911], "face": "(0001)", "cells_in_the_ending": 1, "outer_planes_before_relaxing": "Se, In at 1.3 Å", "on_the_relaxed_bare_face": "each element's outermost atom lies at a depth of 0.0 Å for Se and 1.3 Å for In", "hse06_gap_eV": 1.12, "r2scan_rvv10_gap_without_spin_orbit_coupling_eV": 0.81, "spin_orbit_coupling_included": true, "bare_ionisation_energy_eV": 5.69, "bare_electron_affinity_eV": 4.57}, "film": {"formula": "MoS2", "space_group": "R3m", "lattice_lengths_A": [3.178, 3.178, 18.608], "face": "(0001)", "cells_in_the_ending": 1, "outer_planes_before_relaxing": "S, Mo at 1.6 Å", "on_the_relaxed_bare_face": "each element's outermost atom lies at a depth of 0.0 Å for S and 1.6 Å for Mo", "note": "The lattice lengths are the unstrained crystal's, and the bare levels the strained film's.", "hse06_gap_eV": 1.41, "r2scan_rvv10_gap_without_spin_orbit_coupling_eV": 1.02, "spin_orbit_coupling_included": true, "bare_ionisation_energy_eV": 5.52, "bare_electron_affinity_eV": 4.11}, "fit": "7 cells of MoS₂(0001) on 4 of InSe(0001), with [1-540] along [11-20], in 56.1 Å² and 132 atoms; the film is strained by −4.2% and −4.2% in the plane and +2.4% along its normal", "values": {"valence_offset_eV": 0.19, "conduction_offset_eV": 0.48, "work_of_separation_J_per_m2": 0.27, "shortest_distance_across_A": 3.4, "interface_dipole_eV": 0.01, "alignment": "staggered (type II), with the lower conduction edge in InSe and the higher valence edge in MoS₂"}, "standard_errors": {}, "definitions": {"valence_offset_eV": "The film's valence edge less the substrate's.", "conduction_offset_eV": "The film's conduction edge less the substrate's.", "work_of_separation_J_per_m2": "The energy to part the interface into two relaxed slabs, with the film still strained.", "shortest_distance_across_A": "The shortest distance between an atom of the substrate and one of the film.", "interface_dipole_eV": "How far joining raises the film's levels against the substrate's, from where a common vacuum level puts them."}, "search": ["the learned potential PET-MAD, with D3's dispersion, relaxed 32 placings, and has a work of separation of 0.32 J/m² for this one", "InSe ends, before relaxing and in one cell of its face, in Se, In at 1.3 Å", "MoS₂ ends, before relaxing and in one cell of its face, in S, Mo at 1.6 Å"], "other_endings": [], "bonding": "shortest distance across 3.40 Å (S–Se, the film's atom first); contacts within 1.17 times their covalent radii and 0.7 Å of both atoms' shortest: none", "structure": {"cell_A": [[8.051, 0.0, 0.0], [-4.026, 6.973, 0.0], [0.0, 0.0, 61.44]], "symbols": "Se In In Se Se In In Se Se In In Se Se In In Se Se In In Se Se In In Se Se In In Se Se In In Se Se In In Se Se In In Se Se In In Se Se In In Se S Mo S S Mo S S Mo S S Mo S S Mo S S Mo S S Mo S S Mo S S Mo S S Mo S S Mo S S Mo S S Mo S S Mo S S Mo S S Mo S S Mo S S Mo S S Mo S S Mo S S Mo S S Mo S S Mo S S Mo S S Mo S S Mo S S Mo S S Mo S", "substrate_atoms": 48, "positions_from_the_learned_potential_A": [[0.01, 2.33, 6.94], [2.02, 1.17, 8.21], [2.01, 1.16, 11.01], [0.0, 2.32, 12.28], [2.01, 1.16, 15.41], [0.0, 2.32, 16.67], [0.0, 2.32, 19.46], [2.01, 1.16, 20.73], [0.0, 2.32, 23.86], [2.01, 1.16, 25.13], [2.0, 1.14, 27.93], [-0.01, 2.3, 29.19], [-2.01, 5.82, 6.94], [0.01, 4.66, 8.21], [0.0, 4.65, 11.01], [-2.01, 5.81, 12.28], [0.0, 4.65, 15.41], [-2.01, 5.81, 16.67], [-2.01, 5.81, 19.46], [0.0, 4.65, 20.73], [-2.01, 5.81, 23.86], [-0.0, 4.65, 25.13], [-0.01, 4.63, 27.92], [-2.01, 5.78, 29.19], [4.03, 2.33, 6.94], [6.04, 1.17, 8.21], [6.04, 1.16, 11.01], [4.03, 2.32, 12.28], [6.04, 1.16, 15.41], [4.03, 2.32, 16.67], [4.03, 2.32, 19.46], [6.04, 1.16, 20.73], [4.03, 2.32, 23.86], [6.04, 1.16, 25.12], [6.03, 1.15, 27.91], [4.02, 2.3, 29.19], [2.02, 5.82, 6.94], [4.03, 4.66, 8.21], [4.03, 4.65, 11.01], [2.01, 5.81, 12.28], [4.03, 4.65, 15.41], [2.01, 5.81, 16.67], [2.01, 5.81, 19.46], [4.03, 4.65, 20.73], [2.01, 5.81, 23.86], [4.03, 4.65, 25.13], [4.03, 4.62, 27.92], [2.01, 5.8, 29.16], [-3.18, 6.54, 54.5], [-2.6, 4.88, 52.9], [-3.18, 6.54, 51.3], [2.01, 0.91, 48.27], [-1.44, 6.22, 46.67], [2.01, 0.9, 45.07], [-1.44, 6.22, 41.92], [-3.17, 6.55, 40.32], [-1.44, 6.22, 38.72], [-3.16, 6.57, 35.68], [-2.59, 4.91, 34.08], [-3.17, 6.58, 32.49], [2.0, 5.55, 54.5], [2.57, 3.89, 52.9], [2.0, 5.55, 51.3], [3.16, 6.88, 48.27], [3.74, 5.22, 46.67], [3.16, 6.88, 45.07], [3.73, 5.22, 41.92], [2.01, 5.55, 40.32], [3.73, 5.22, 38.72], [2.01, 5.57, 35.69], [2.59, 3.91, 34.09], [2.01, 5.57, 32.51], [4.3, 3.55, 54.5], [4.88, 1.89, 52.9], [4.3, 3.55, 51.3], [-2.59, 4.89, 48.27], [6.04, 3.23, 46.67], [-2.59, 4.89, 45.07], [6.04, 3.23, 41.92], [4.31, 3.56, 40.32], [6.03, 3.23, 38.72], [4.32, 3.58, 35.68], [4.89, 1.92, 34.08], [4.31, 3.59, 32.49], [-0.88, 4.55, 54.5], [-0.3, 2.89, 52.9], [-0.88, 4.55, 51.3], [0.28, 5.89, 48.27], [0.86, 4.23, 46.67], [0.28, 5.89, 45.07], [0.86, 4.23, 41.92], [-0.87, 4.56, 40.32], [0.86, 4.23, 38.72], [-0.86, 4.57, 35.68], [-0.29, 2.91, 34.08], [-0.86, 4.58, 32.48], [1.42, 2.56, 54.5], [2.0, 0.9, 52.9], [1.42, 2.56, 51.3], [2.58, 3.89, 48.27], [3.16, 2.23, 46.67], [2.58, 3.89, 45.07], [3.16, 2.23, 41.92], [1.43, 2.57, 40.32], [3.16, 2.23, 38.72], [1.43, 2.58, 35.68], [2.01, 0.92, 34.08], [1.45, 2.59, 32.48], [3.72, 0.57, 54.5], [0.27, 5.88, 52.9], [3.72, 0.57, 51.3], [4.89, 1.9, 48.27], [5.46, 0.24, 46.67], [4.88, 1.9, 45.07], [5.46, 0.24, 41.92], [3.74, 0.57, 40.32], [5.46, 0.24, 38.72], [3.74, 0.6, 35.68], [0.28, 5.9, 34.09], [3.74, 0.59, 32.48], [6.6, 1.56, 54.5], [3.15, 6.87, 52.9], [6.6, 1.56, 51.3], [-0.29, 2.9, 48.27], [0.28, 1.24, 46.67], [-0.29, 2.9, 45.07], [0.28, 1.24, 41.92], [6.61, 1.57, 40.32], [0.28, 1.24, 38.72], [6.61, 1.59, 35.68], [3.16, 6.9, 34.09], [6.61, 1.59, 32.48]], "relaxed_positions_A": [[0.01, 2.33, 6.94], [2.02, 1.17, 8.21], [2.01, 1.16, 11.01], [0.0, 2.32, 12.28], [2.01, 1.16, 15.41], [0.0, 2.32, 16.67], [0.0, 2.32, 19.46], [2.01, 1.16, 20.73], [0.0, 2.32, 23.86], [2.01, 1.16, 25.12], [2.0, 1.15, 27.91], [-0.01, 2.32, 29.17], [-2.01, 5.82, 6.94], [0.01, 4.66, 8.21], [0.0, 4.65, 11.01], [-2.01, 5.81, 12.28], [0.0, 4.65, 15.41], [-2.01, 5.81, 16.67], [-2.01, 5.81, 19.46], [0.0, 4.65, 20.73], [-2.01, 5.81, 23.86], [-0.0, 4.65, 25.12], [-0.01, 4.64, 27.9], [-2.01, 5.79, 29.17], [4.03, 2.33, 6.94], [6.04, 1.17, 8.21], [6.04, 1.16, 11.01], [4.03, 2.32, 12.28], [6.04, 1.16, 15.41], [4.03, 2.32, 16.67], [4.03, 2.32, 19.46], [6.04, 1.16, 20.73], [4.03, 2.32, 23.86], [6.04, 1.17, 25.12], [6.03, 1.17, 27.89], [4.02, 2.31, 29.17], [2.02, 5.82, 6.94], [4.03, 4.66, 8.21], [4.03, 4.65, 11.01], [2.01, 5.81, 12.28], [4.03, 4.65, 15.41], [2.01, 5.81, 16.67], [2.01, 5.81, 19.46], [4.03, 4.65, 20.73], [2.01, 5.81, 23.86], [4.03, 4.65, 25.12], [4.03, 4.63, 27.9], [2.01, 5.81, 29.13], [-3.17, 6.57, 54.65], [-2.6, 4.91, 53.05], [-3.17, 6.57, 51.46], [2.01, 0.93, 48.42], [-1.44, 6.25, 46.82], [2.01, 0.93, 45.22], [-1.44, 6.25, 42.07], [-3.16, 6.58, 40.47], [-1.44, 6.25, 38.88], [-3.16, 6.57, 35.7], [-2.59, 4.91, 34.1], [-3.17, 6.57, 32.51], [2.0, 5.57, 54.65], [2.58, 3.91, 53.05], [2.0, 5.57, 51.46], [3.16, 6.91, 48.42], [3.74, 5.25, 46.82], [3.16, 6.91, 45.22], [3.74, 5.25, 42.07], [2.01, 5.58, 40.47], [3.74, 5.25, 38.88], [2.01, 5.57, 35.71], [2.59, 3.91, 34.11], [2.01, 5.57, 32.53], [4.3, 3.58, 54.65], [4.88, 1.92, 53.05], [4.3, 3.58, 51.46], [-2.59, 4.92, 48.42], [6.04, 3.26, 46.82], [-2.59, 4.92, 45.22], [6.04, 3.26, 42.07], [4.31, 3.59, 40.47], [6.04, 3.26, 38.88], [4.32, 3.58, 35.7], [4.89, 1.92, 34.1], [4.31, 3.59, 32.51], [-0.87, 4.58, 54.65], [-0.3, 2.92, 53.05], [-0.87, 4.58, 51.46], [0.29, 5.91, 48.42], [0.86, 4.25, 46.82], [0.29, 5.91, 45.22], [0.86, 4.25, 42.07], [-0.86, 4.59, 40.47], [0.86, 4.25, 38.88], [-0.87, 4.57, 35.7], [-0.29, 2.92, 34.1], [-0.86, 4.58, 32.5], [1.43, 2.59, 54.65], [2.0, 0.92, 53.05], [1.43, 2.59, 51.46], [2.59, 3.92, 48.42], [3.16, 2.26, 46.82], [2.59, 3.92, 45.22], [3.16, 2.26, 42.07], [1.44, 2.59, 40.47], [3.16, 2.26, 38.88], [1.43, 2.58, 35.7], [2.01, 0.92, 34.1], [1.44, 2.59, 32.5], [3.73, 0.59, 54.65], [0.28, 5.91, 53.05], [3.73, 0.59, 51.46], [4.89, 1.93, 48.42], [5.46, 0.27, 46.82], [4.89, 1.93, 45.22], [5.46, 0.27, 42.07], [3.74, 0.6, 40.47], [5.46, 0.27, 38.88], [3.73, 0.59, 35.7], [0.29, 5.9, 34.11], [3.74, 0.59, 32.5], [6.6, 1.59, 54.65], [3.15, 6.9, 53.05], [6.6, 1.59, 51.46], [-0.29, 2.93, 48.42], [0.29, 1.27, 46.82], [-0.29, 2.92, 45.22], [0.29, 1.27, 42.07], [6.61, 1.6, 40.47], [0.29, 1.26, 38.88], [6.61, 1.59, 35.7], [3.16, 6.9, 34.11], [6.61, 1.58, 32.5]], "largest_force_eV_per_A": 0.035}, "notes_on_the_results": {"warnings": ["In the slab of MoS₂, the elements' potentials have shifted from the bulk's by amounts that differ by 0.27 eV, and their mean places its edges."]}, "run_times": ["structure search with the learned potential PET-MAD and D3 (132 atoms): 190 s on 16 vCPUs (AMD EPYC).", "r²SCAN+rVV10 potentials and edges of a bulk crystal in our DFT code, 2 runs (3 to 8 atoms): 8 to 9 s each on 16 vCPUs (AMD EPYC, Intel Xeon).", "HSE06 band edges of a bulk crystal in our DFT code, 2 runs (3 to 8 atoms): 14 to 17 s each on 16 vCPUs (AMD EPYC, Intel Xeon).", "r²SCAN+rVV10 relaxation of a slab in our DFT code, 3 runs (48 to 132 atoms): 19 to 145 s each on 16 vCPUs (AMD EPYC, Intel Xeon).", "r²SCAN+rVV10 single point of a slab in our DFT code, 3 runs (48 to 132 atoms): 46 to 351 s each on 16 vCPUs (AMD EPYC, Intel Xeon)."]}